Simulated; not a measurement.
{"subject": "Segregation of N in place of O, at charge -1, to the (011) twin boundary of HfO2 (monoclinic)", "series": ["Guests in place of O at the (011) twin boundary of HfO2 (monoclinic), in which the guest or its charge changes", "N in place of O, at charge -1, at the grain boundaries of HfO2 (monoclinic), in which the boundary changes"], "method": "Plane-wave PAW r²SCAN, at a cutoff of 540 eV, with no spin–orbit coupling, zero-point energy or entropy. The periodic cell has 324 sites and one guest for every 1.13 nm² of the boundary, 9.5 Å from its images. Its size is fixed, and its second boundary is 17.1 Å away. The learned potential PET-MAD proposed forms at the boundary from 107 starts, and another from 180 more. r²SCAN relaxed 19 of those forms, mostly the likeliest to be lowest, and then 3 distortions of its lowest. The perfect crystal, in a cell of 240 sites, was searched likewise. Throughout, the perfect crystal included, the guest replaces one O atom. It may prefer another sort of site, which isn't compared here. A guest beside a vacancy wasn't tried, and a large one may lie lower there. Relaxations ran to 0.015 eV/Å, looser than the program's default, on 2 k-points with a Gaussian smearing of 0.01 eV. Each energy is a single point, with a search for lower electronic states, extrapolated to no smearing. The other cells' meshes are about as dense. The other methods are such single points on r²SCAN's lowest structures, scaled to their own volume of HfO2: HSE06 (510 eV, lengths × 1), DD-PBE0 (510 eV, lengths × 1.001) and PBEsol (510 eV, lengths × 0.9974). DD-PBE0 is the dielectric-dependent hybrid, with 22.0% of exact exchange, from r²SCAN's ε∞ of the crystal. The hybrids' search is the program's lighter one, without its test of stability. The cell's charge is fixed, on a uniform background. No energy or level is corrected for its images, whose effect only partly cancels between sites, and the boundary has no space charge of its own. Levels are one-electron energies, averaged over the k-points and counted from the perfect crystal's valence edge in the same method. Up to four near the gap are listed, if they lie in it or have a fifth of their weight near the guest. Neighbours are an element's atoms up to 1.25 times as far as its nearest. A segregation energy is a form's energy less that of the guest's lowest form in the perfect crystal, so a negative one means that the boundary binds it. For that, the perfect crystal's form was copied to places in the middle of a grain of the same cell and relaxed there, and their mean is the zero. The other methods take one copy, and are corrected by how far that lies from the mean in r²SCAN. Whether the guest would dissolve or precipitate isn't tested.", "known_errors": "In our tests on 5 cases in oxides, twice the area moved the lowest segregation energy by 0.07 eV on average (12% of the mean size, and at most 0.29 eV). Harder searches on other potentials found a form over 0.05 eV lower, in the bulk or at the boundary, in none of 12 random cases.", "lab_check": "Our segregation energies in oxides have no lab check, as we found no usable measurement.", "clean_boundary": {"method": "r²SCAN", "crystal": "monoclinic", "disorientation_deg": 89.54, "energy_J_m2": 0.725, "excess_volume_A": -0.14, "roomiest_hole_radius_A": 2.13, "roomiest_hole_radius_in_the_bulk_A": 2.03, "repeat_in_coincidence_cells": 1, "found_by": "A search of 1,266 trials on interatomic potentials, ranked by the learned PET-MAD, varied the grains' slide, the boundary's number of atoms and its repeat, at the crystal's composition. r²SCAN relaxed the lowest candidates, and this is the lowest of those that ended soundly, or the simplest that ties with it. Another form lies within 3% of its energy.", "electron's_potential_in_the_upper_grain_over_the_lower_eV": -0.46, "parted_faces": "That work of separation is to the faces that its cut leaves. "}, "gap_of_the_perfect_crystal_eV": {"r²SCAN": 4.59, "HSE06": 5.68, "DD-PBE0": 6.15, "PBEsol": 4.0}, "doubts": ["Some of these results are doubtful; see the notes after them."], "in_the_perfect_crystal": [{"form": "in place of O", "r²SCAN": {"site_without_the_guest": {"neighbours": "4 Hf at a mean 2.20 Å and 8 O at a mean 2.75 Å", "Voronoi_volume_A3": 12.2}, "guest_to_neighbours_A": {"Hf": [2.1, 2.12, 2.15, 2.17], "O": [2.57, 2.63, 2.68, 2.71, 2.77, 2.96, 2.98, 3.02]}, "guest_Voronoi_volume_A3": 12.0, "largest_move_of_the_host_A": 0.08, "guest_Bader_charge_e": -1.76, "levels": [{"eV": 0.08, "filling": 1.0, "share_on_the_guest": 0.38, "share_within_3.2_A": 0.63}, {"eV": 0.22, "filling": 1.0, "share_on_the_guest": 0.46, "share_within_3.2_A": 0.76}, {"eV": 0.36, "filling": 1.0, "share_on_the_guest": 0.47, "share_within_3.2_A": 0.82}]}}, {"form": "in place of O", "r²SCAN": {"site_without_the_guest": {"neighbours": "3 Hf at a mean 2.08 Å and 9 O at a mean 2.80 Å", "Voronoi_volume_A3": 13.2}, "guest_to_neighbours_A": {"Hf": [1.99, 2.0, 2.07], "O": [2.6, 2.62, 2.85, 2.85, 2.87, 2.88, 2.95, 2.96, 3.04, 3.23]}, "guest_Voronoi_volume_A3": 13.3, "largest_move_of_the_host_A": 0.09, "guest_Bader_charge_e": -1.67, "levels": [{"eV": 0.14, "filling": 1.0, "share_on_the_guest": 0.45, "share_within_3.2_A": 0.75}, {"eV": 0.53, "filling": 1.0, "share_on_the_guest": 0.51, "share_within_3.2_A": 0.82}, {"eV": 0.89, "filling": 1.0, "share_on_the_guest": 0.58, "share_within_3.2_A": 0.9}], "above_the_lowest_eV": 0.52}}], "in_a_grains_middle": [{"form": "in place of O", "r²SCAN": {"site_without_the_guest": {"neighbours": "4 Hf at a mean 2.20 Å and 8 O at a mean 2.74 Å", "Voronoi_volume_A3": 12.1}, "guest_to_neighbours_A": {"Hf": [2.1, 2.12, 2.15, 2.16], "O": [2.56, 2.61, 2.67, 2.69, 2.79, 2.87, 2.99, 3.07]}, "guest_Voronoi_volume_A3": 11.9, "largest_move_of_the_host_A": 0.08, "guest_Bader_charge_e": -1.75, "levels": [{"eV": 0.33, "filling": 1.0, "share_on_the_guest": 0.45, "share_within_3.2_A": 0.76}, {"eV": 0.52, "filling": 1.0, "share_on_the_guest": 0.47, "share_within_3.2_A": 0.82}, {"eV": 4.25, "filling": 0.0, "share_on_the_guest": 0.0, "share_within_3.2_A": 0.0}, {"eV": 4.34, "filling": 0.0, "share_on_the_guest": 0.0, "share_within_3.2_A": 0.0}], "copies_from_their_mean_eV": [0.0, 0.0, 0.0, 0.0]}, "HSE06": {"levels": [{"eV": 0.28, "filling": 1.0, "share_on_the_guest": 0.42, "share_within_3.2_A": 0.69}, {"eV": 0.44, "filling": 1.0, "share_on_the_guest": 0.49, "share_within_3.2_A": 0.79}, {"eV": 0.64, "filling": 1.0, "share_on_the_guest": 0.49, "share_within_3.2_A": 0.84}, {"eV": 5.31, "filling": 0.0, "share_on_the_guest": 0.0, "share_within_3.2_A": 0.0}]}}], "at_the_boundary": [{"form": "in place of O, 1.5 Å from the plane", "such_places_per_nm2": 2.66, "r²SCAN": {"site_without_the_guest": {"neighbours": "4 Hf at a mean 2.19 Å and 9 O at a mean 2.80 Å", "Voronoi_volume_A3": 12.2}, "guest_to_neighbours_A": {"Hf": [2.08, 2.1, 2.13, 2.2], "O": [2.63, 2.65, 2.7, 2.7, 2.71, 2.92, 2.99, 3.1, 3.18]}, "guest_Voronoi_volume_A3": 12.0, "largest_move_of_the_host_A": 0.13, "guest_Bader_charge_e": -1.76, "levels": [{"eV": 0.14, "filling": 1.0, "share_on_the_guest": 0.02, "share_within_3.2_A": 0.06}, {"eV": 0.18, "filling": 1.0, "share_on_the_guest": 0.01, "share_within_3.2_A": 0.03}, {"eV": 4.3, "filling": 0.0, "share_on_the_guest": 0.0, "share_within_3.2_A": 0.0}, {"eV": 4.37, "filling": 0.0, "share_on_the_guest": 0.0, "share_within_3.2_A": 0.0}], "segregation_energy_eV": -0.53}, "HSE06": {"levels": [{"eV": 0.14, "filling": 1.0, "share_on_the_guest": 0.2, "share_within_3.2_A": 0.34}, {"eV": 0.17, "filling": 1.0, "share_on_the_guest": 0.19, "share_within_3.2_A": 0.33}, {"eV": 5.37, "filling": 0.0, "share_on_the_guest": 0.0, "share_within_3.2_A": 0.0}, {"eV": 5.44, "filling": 0.0, "share_on_the_guest": 0.0, "share_within_3.2_A": 0.0}]}}, {"form": "in place of O, 3.4 Å from the plane", "such_places_per_nm2": 2.66, "r²SCAN": {"site_without_the_guest": {"neighbours": "4 Hf at a mean 2.22 Å and 7 O at a mean 2.68 Å", "Voronoi_volume_A3": 12.4}, "guest_to_neighbours_A": {"Hf": [2.09, 2.1, 2.18, 2.22], "O": [2.58, 2.63, 2.64, 2.66, 2.74, 2.92, 2.93]}, "guest_Voronoi_volume_A3": 12.3, "largest_move_of_the_host_A": 0.11, "guest_Bader_charge_e": -1.75, "levels": [{"eV": 0.12, "filling": 1.0, "share_on_the_guest": 0.01, "share_within_3.2_A": 0.03}, {"eV": 4.3, "filling": 0.0, "share_on_the_guest": 0.0, "share_within_3.2_A": 0.01}, {"eV": 4.37, "filling": 0.0, "share_on_the_guest": 0.0, "share_within_3.2_A": 0.01}, {"eV": 4.46, "filling": 0.0, "share_on_the_guest": 0.0, "share_within_3.2_A": 0.08}], "segregation_energy_eV": -0.49}}, {"form": "in place of O, 0.3 Å from the plane", "such_places_per_nm2": 2.66, "r²SCAN": {"site_without_the_guest": {"neighbours": "4 Hf at a mean 2.25 Å and 8 O at a mean 2.82 Å", "Voronoi_volume_A3": 13.0}, "guest_to_neighbours_A": {"Hf": [2.08, 2.14, 2.15, 2.29], "O": [2.68, 2.68, 2.69, 2.75, 2.78, 2.98, 3.02, 3.23, 3.3]}, "guest_Voronoi_volume_A3": 12.6, "largest_move_of_the_host_A": 0.14, "guest_Bader_charge_e": -1.77, "levels": [{"eV": 0.15, "filling": 1.0, "share_on_the_guest": 0.02, "share_within_3.2_A": 0.04}, {"eV": 0.33, "filling": 1.0, "share_on_the_guest": 0.12, "share_within_3.2_A": 0.49}, {"eV": 4.29, "filling": 0.0, "share_on_the_guest": 0.0, "share_within_3.2_A": 0.0}, {"eV": 4.35, "filling": 0.0, "share_on_the_guest": 0.0, "share_within_3.2_A": 0.0}], "segregation_energy_eV": -0.46}}, {"form": "in place of O, 3.2 Å from the plane", "such_places_per_nm2": 2.66, "r²SCAN": {"site_without_the_guest": {"neighbours": "4 Hf at a mean 2.20 Å and 8 O at a mean 2.72 Å", "Voronoi_volume_A3": 12.1}, "guest_to_neighbours_A": {"Hf": [2.1, 2.12, 2.14, 2.16], "O": [2.54, 2.62, 2.64, 2.69, 2.71, 2.9, 2.94, 3.12]}, "guest_Voronoi_volume_A3": 12.0, "largest_move_of_the_host_A": 0.08, "guest_Bader_charge_e": -1.76, "levels": [{"eV": -0.01, "filling": 1.0, "share_on_the_guest": 0.44, "share_within_3.2_A": 0.78}, {"eV": 0.11, "filling": 1.0, "share_on_the_guest": 0.02, "share_within_3.2_A": 0.05}, {"eV": 4.32, "filling": 0.0, "share_on_the_guest": 0.0, "share_within_3.2_A": 0.0}, {"eV": 4.39, "filling": 0.0, "share_on_the_guest": 0.0, "share_within_3.2_A": 0.02}], "segregation_energy_eV": -0.45}}, {"form": "in place of O, 1.5 Å from the plane", "such_places_per_nm2": 2.66, "r²SCAN": {"site_without_the_guest": {"neighbours": "4 Hf at a mean 2.15 Å and 7 O at a mean 2.65 Å", "Voronoi_volume_A3": 11.2}, "guest_to_neighbours_A": {"Hf": [2.08, 2.09, 2.11, 2.11], "O": [2.54, 2.61, 2.62, 2.63, 2.7, 2.76, 3.11]}, "guest_Voronoi_volume_A3": 11.3, "largest_move_of_the_host_A": 0.13, "guest_Bader_charge_e": -1.75, "levels": [{"eV": 0.19, "filling": 1.0, "share_on_the_guest": 0.06, "share_within_3.2_A": 0.13}, {"eV": 0.21, "filling": 1.0, "share_on_the_guest": 0.07, "share_within_3.2_A": 0.16}, {"eV": 4.3, "filling": 0.0, "share_on_the_guest": 0.0, "share_within_3.2_A": 0.0}, {"eV": 4.36, "filling": 0.0, "share_on_the_guest": 0.0, "share_within_3.2_A": 0.0}], "segregation_energy_eV": -0.42}}, {"form": "in place of O, 1.9 Å from the plane", "such_places_per_nm2": 2.66, "r²SCAN": {"site_without_the_guest": {"neighbours": "4 Hf at a mean 2.26 Å and 9 O at a mean 2.80 Å", "Voronoi_volume_A3": 12.6}, "guest_to_neighbours_A": {"Hf": [2.09, 2.09, 2.13, 2.37], "O": [2.63, 2.65, 2.67, 2.78, 2.8, 2.93, 2.94, 2.95, 3.23]}, "guest_Voronoi_volume_A3": 12.4, "largest_move_of_the_host_A": 0.11, "guest_Bader_charge_e": -1.75, "levels": [{"eV": 0.23, "filling": 1.0, "share_on_the_guest": 0.46, "share_within_3.2_A": 0.75}, {"eV": 0.46, "filling": 1.0, "share_on_the_guest": 0.2, "share_within_3.2_A": 0.61}, {"eV": 4.3, "filling": 0.0, "share_on_the_guest": 0.0, "share_within_3.2_A": 0.0}, {"eV": 4.37, "filling": 0.0, "share_on_the_guest": 0.0, "share_within_3.2_A": 0.01}], "segregation_energy_eV": -0.33}}, {"form": "in place of O, 0.3 Å from the plane (the tightest site)", "such_places_per_nm2": 2.66, "r²SCAN": {"site_without_the_guest": {"neighbours": "4 Hf at a mean 2.15 Å and 7 O at a mean 2.60 Å", "Voronoi_volume_A3": 10.9}, "guest_to_neighbours_A": {"Hf": [2.05, 2.1, 2.12, 2.13], "O": [2.54, 2.58, 2.6, 2.61, 2.7, 2.71, 2.86]}, "guest_Voronoi_volume_A3": 11.0, "largest_move_of_the_host_A": 0.12, "guest_Bader_charge_e": -1.72, "levels": [{"eV": 0.29, "filling": 1.0, "share_on_the_guest": 0.14, "share_within_3.2_A": 0.44}, {"eV": 0.41, "filling": 1.0, "share_on_the_guest": 0.29, "share_within_3.2_A": 0.68}, {"eV": 4.28, "filling": 0.0, "share_on_the_guest": 0.0, "share_within_3.2_A": 0.0}, {"eV": 4.35, "filling": 0.0, "share_on_the_guest": 0.0, "share_within_3.2_A": 0.0}], "segregation_energy_eV": -0.19}}, {"form": "in place of O, 3.5 Å from the plane (the roomiest site)", "such_places_per_nm2": 2.66, "r²SCAN": {"site_without_the_guest": {"neighbours": "3 Hf at a mean 2.08 Å and 9 O at a mean 2.82 Å", "Voronoi_volume_A3": 13.4}, "guest_to_neighbours_A": {"Hf": [1.99, 2.03, 2.04], "O": [2.6, 2.6, 2.85, 2.88, 2.89, 2.9, 3.01, 3.01, 3.13]}, "guest_Voronoi_volume_A3": 13.5, "largest_move_of_the_host_A": 0.14, "guest_Bader_charge_e": -1.67, "levels": [{"eV": 0.14, "filling": 1.0, "share_on_the_guest": 0.06, "share_within_3.2_A": 0.12}, {"eV": 0.29, "filling": 1.0, "share_on_the_guest": 0.54, "share_within_3.2_A": 0.86}, {"eV": 4.31, "filling": 0.0, "share_on_the_guest": 0.0, "share_within_3.2_A": 0.01}, {"eV": 4.38, "filling": 0.0, "share_on_the_guest": 0.0, "share_within_3.2_A": 0.01}], "segregation_energy_eV": -0.13}}], "lowest_form": {"segregation_energy_eV": {"r²SCAN": -0.53, "HSE06": -0.56, "DD-PBE0": -0.55, "PBEsol": -0.53}, "agreement": "The methods agree on the sign. In r²SCAN, HSE06, DD-PBE0 and PBEsol the boundary binds the guest. They span 0.03 eV, or 5% of the largest."}, "structure": {"about": "The lowest form at the boundary, relaxed in r²SCAN, in Å, from the guest outwards. The boundary is normal to z.", "cell": [[9.356, -7.357, 0.0], [5.985, 7.357, 0.0], [-0.022, 0.17, 32.833]], "atoms": "N 0.00 0.00 0.00; Hf -0.77 1.93 -0.12; Hf 1.51 -0.13 1.45; Hf -1.03 -1.86 0.11; Hf 1.21 -0.07 -1.83; O 2.44 -0.88 -0.42; O 0.04 -1.91 -1.84; O 0.38 1.86 1.92; O 0.46 1.88 -1.89; O 0.44 -2.04 1.73; O -2.75 -0.90 -0.38; O -2.38 1.43 1.11; O -1.97 -1.33 2.00; O -2.16 1.62 -1.67; O 2.77 1.43 1.13; O 0.72 3.48 -0.03; O 0.85 -0.13 3.50; O -0.02 0.08 -3.64; O 2.95 1.63 -1.66; O -0.13 -3.83 -0.03; Hf -3.58 -0.14 1.47; O 3.16 -1.33 1.98; Hf -0.71 -1.59 3.57; O 2.36 -0.87 -3.31; Hf 1.93 3.28 1.77; O -1.77 3.82 0.32; Hf -0.27 1.80 3.90; Hf -3.88 -0.09 -1.86; Hf -0.70 2.20 -3.66; O 2.48 -3.55 0.32; Hf 1.92 3.49 -1.77; O -2.75 -0.86 -3.31; Hf 1.04 -3.87 -1.79; Hf -1.12 -1.96 -3.84; O -2.67 -3.56 0.27; Hf 4.02 -1.96 0.13; O -1.53 0.25 4.30; Hf 1.04 -4.07 1.78; Hf 4.32 2.01 -0.11; O -2.20 -3.44 -2.46; O -1.90 2.93 3.32; O -1.33 3.95 -2.44; Hf -3.18 3.27 1.77; Hf -3.18 3.48 -1.78; O 5.11 0.02 0.02; O 2.92 -3.44 -2.42; O -5.13 0.02 0.03; O -0.04 -3.61 3.70; O 1.05 3.61 -3.63; O 0.18 -3.80 -3.63; O 0.84 3.76 3.70; O -4.66 1.83 -1.85; Hf 1.54 -0.03 -5.13; O -2.42 1.61 -4.52; Hf -0.25 5.38 0.13; O -4.70 -2.03 1.69; O -4.76 1.83 1.90; O 3.22 2.95 3.32; O 2.69 1.61 -4.52; O -4.26 -0.14 3.49; O -4.38 3.49 -0.03; O 3.59 0.24 4.29; O -2.35 -2.13 4.72; O -5.09 -1.88 -1.76; O 0.50 -1.96 -5.39; O 5.15 -1.88 -1.77; Hf 1.96 -0.30 5.43; O 1.29 1.73 5.37; O -0.42 -5.51 -1.85; O 0.40 -1.76 5.56; O -0.51 -5.52 1.90; O 2.76 -2.13 4.70; Hf 3.98 -1.95 -3.83; O 0.40 1.83 -5.56; Hf 4.39 -1.59 3.56; O 2.34 -4.43 3.32; O -1.80 -0.91 -5.67; Hf 4.41 2.19 -3.65; O 5.55 -2.03 1.69; Hf -5.90 1.98 -0.12; O 5.10 0.08 -3.64; Hf -3.57 -0.03 -5.15; O -5.12 0.07 -3.64; Hf -3.15 -0.30 5.44; O 1.88 -5.92 1.11; O 2.08 -5.74 -1.66; O -2.10 -3.45 -4.91; O -1.08 2.58 5.73; O -1.23 3.92 -4.90; Hf 4.83 1.80 3.89; O -1.08 6.05 1.99; Hf 1.53 -3.67 5.13; O -4.06 3.58 -3.61; Hf 6.35 -0.08 -1.86; O 3.31 -0.92 -5.67; Hf -0.25 5.41 -3.84; O 3.01 -3.45 -4.89; O -1.86 6.47 -0.39; Hf 2.40 3.69 5.14; Hf 0.16 5.77 3.57; O -4.28 3.75 3.69; Hf 2.02 3.37 -5.54; O -3.82 1.72 5.36; Hf 6.65 -0.13 1.47; Hf -2.71 3.68 5.13; Hf -5.39 1.80 3.89; O 5.97 -0.13 3.49; Hf 1.14 -4.00 -5.54; Hf -3.10 3.37 -5.53; O -1.48 5.23 4.70; Hf -5.82 2.19 -3.65; O 0.90 -0.10 -7.19; O -1.91 -0.69 7.00; O -4.62 -1.95 -5.40; O 0.84 0.16 7.37; Hf -0.70 -1.59 -7.24; O 4.03 2.57 5.73; O -4.71 -1.76 5.56; O -4.71 1.82 -5.56; O -1.87 6.51 -3.31; O 1.82 -5.76 -4.52; Hf 0.17 2.19 7.27; O 3.20 -0.69 7.00; Hf -0.27 -1.80 7.58; O 0.42 -5.64 5.37; Hf -0.24 1.78 -7.60; O -2.03 2.60 -7.11; O -0.47 -5.54 -5.57; O -6.64 0.25 4.30; O 5.61 -1.96 -5.39; O 5.51 -1.76 5.56; O 3.16 -4.78 5.73; O 0.86 -3.72 7.17; O 3.08 2.60 -7.12; O -0.03 -3.62 -7.35; O 1.74 3.65 7.17; O 0.84 3.74 -7.35; O -4.21 -0.09 -7.19; O -1.38 0.18 -8.23; Hf 6.65 -0.03 -5.15; O -4.27 0.16 7.37; Hf 4.41 -1.59 -7.24; O -0.93 6.44 -5.67; O -1.46 1.64 8.43; O -3.38 3.64 7.17; O -2.44 -2.17 -8.17; O -1.50 -3.35 8.02; O 2.22 -4.75 -7.12; O 2.68 -2.18 -8.17; Hf 7.07 -0.30 5.44; Hf -0.70 -5.17 7.27; O -0.63 4.01 8.02; O 3.73 0.18 -8.23; Hf -4.94 2.19 7.27; Hf 2.41 0.09 8.81; Hf 4.84 -1.80 7.57; Hf 4.88 1.77 -7.61; Hf -2.70 0.09 8.82; Hf 0.17 5.77 -7.24; O -4.27 3.74 -7.35; O 1.30 -1.87 9.04; Hf 1.96 -0.38 -9.11; O 3.66 1.64 8.43; O 1.33 1.67 -9.11; O 6.02 -0.10 -7.19; O 3.61 -3.35 8.02; Hf 0.60 5.56 7.58; O 0.40 -1.86 -9.24; Hf -5.35 1.78 -7.61; O 5.95 0.16 7.37; O -1.09 -1.05 9.41; O 1.27 2.02 9.23; Hf -3.15 -0.38 -9.11; O -1.04 6.66 7.00; Hf 1.54 -3.75 -8.85; O -1.57 5.18 -8.17; O -0.94 2.72 -9.42; Hf 2.41 3.61 -8.85; Hf -2.70 3.61 -8.85; O -3.82 -1.87 9.04; O -3.79 1.67 -9.11; Hf -2.27 3.47 9.14; Hf 1.97 -3.89 9.14; Hf 2.85 3.47 9.14; O -3.84 2.02 9.23; O 4.03 -1.05 9.41; O -6.49 0.18 -8.23; O -4.71 -1.86 -9.24; O 2.78 -5.72 8.42; O -1.82 -4.63 -9.42; O 0.40 -5.34 9.23; O 0.46 -5.69 -9.11; O 5.51 -1.86 -9.24; O -2.01 -1.02 -10.70; O 1.77 0.05 10.83; O -2.94 5.49 9.04; O 3.30 -4.63 -9.42; Hf 0.21 -1.39 10.93; O 0.83 0.04 -11.01; Hf 0.19 2.08 -10.99; O 3.10 -1.02 -10.70; O -1.03 3.18 10.73; O -6.20 -1.05 9.41; O -3.34 0.05 10.83; Hf -0.25 -1.90 -11.25; Hf 0.60 2.02 11.24; Hf 7.08 -0.38 -9.11; O 0.89 -3.79 -10.89; O 1.76 3.57 -10.89; Hf 7.53 0.09 8.82; O 0.84 -3.45 11.04; O -0.61 0.45 11.60; O -1.90 -4.17 10.73; O -4.28 0.04 -11.01; O 1.71 3.91 11.04; O -3.35 3.57 -10.89; O 3.21 -4.17 10.73; Hf -4.90 -1.39 10.93; O -1.57 1.53 -11.89; O -3.40 3.91 11.04; Hf -0.68 -5.27 -10.99; Hf -4.92 2.08 -10.99; Hf 5.33 -1.39 10.93; Hf -4.51 2.02 11.24; Hf 4.86 -1.90 -11.25; Hf -0.27 -5.34 11.24; O 4.50 0.45 11.60; O -1.14 6.34 -10.70; O 3.54 1.53 -11.89; O 5.94 0.04 -11.01; Hf 0.62 5.46 -11.25; O -1.39 -3.47 -11.95; O -0.51 3.88 -11.95; O -1.23 -1.93 12.38; Hf 2.40 -0.07 -12.50; Hf -2.72 -0.07 -12.50; O 6.88 0.05 10.83; O 1.39 -1.61 12.75; O -5.73 0.45 11.60; O 3.73 -3.47 -11.95; O 1.32 -2.03 -12.77; O 2.15 1.86 12.70; Hf -2.19 -0.10 12.83; O -0.93 -0.89 -13.01; O 1.26 1.80 -12.93; O 3.88 -1.93 12.38; Hf 2.93 -0.10 12.83; O -2.96 1.86 12.70; Hf 2.37 -3.52 12.59; Hf -1.88 3.84 12.59; Hf -2.75 -3.52 12.59; O -3.73 -1.61 12.75; O -0.25 2.77 13.11; Hf -2.26 3.29 -12.86; O -3.79 -2.03 -12.77; O 2.67 -5.83 -11.89; O -0.36 5.42 12.38; Hf 2.86 3.29 -12.86; O -3.86 1.80 -12.93; Hf 1.99 -4.06 -12.86; O 4.19 -0.89 -13.01; O 1.28 -5.49 12.70; O -1.12 -4.58 13.11; O 0.38 -5.56 -12.93; O -2.92 5.33 -12.77; O -2.85 5.74 12.75; O -6.04 -0.89 -13.01; O -0.79 0.27 14.35; O -5.36 2.77 13.11; Hf 7.51 -0.07 -12.50; Hf 0.22 -1.60 14.52; Hf 0.15 -1.66 -14.57; O 1.76 -0.12 -14.56; O 1.70 0.04 14.58; O -1.15 2.63 -14.45; Hf 0.89 1.96 14.58; Hf -7.30 -0.10 12.83; O -3.36 -0.12 -14.56; O -3.41 0.04 14.58; O 1.23 -3.60 14.49; O 4.32 0.27 14.35; Hf 0.62 1.74 -14.95; O 2.10 3.76 14.49; O 0.79 -3.69 -14.72; O 3.96 2.63 -14.45; O 1.66 3.67 -14.72; O -3.01 3.76 14.49; Hf -4.22 1.96 14.58; O -1.65 -2.03 15.14; Hf -4.89 -1.60 14.52; Hf -4.97 -1.66 -14.57; O -1.72 -2.20 -15.23; O 3.09 -4.73 -14.45; O -5.91 0.27 14.35; Hf 5.34 -1.60 14.52; Hf 0.02 -5.40 14.58; O -3.45 3.67 -14.72; Hf 5.26 -1.66 -14.57; O -0.52 0.10 -15.61; O 3.46 -2.03 15.14; Hf -4.49 1.74 -14.96; O 3.39 -2.20 -15.23; Hf -0.25 -5.62 -14.96; O -0.78 5.32 15.14; O 6.81 0.04 14.58; O 6.87 -0.12 -14.56; O -0.85 5.15 -15.23; O -0.23 2.74 16.02; O 4.59 0.10 -15.61; O 1.09 -1.71 16.34; Hf -2.28 -0.31 16.38; O -5.64 0.10 -15.61; O 2.14 1.80 16.36; Hf 2.83 -0.31 16.39; O -1.10 -4.62 16.02; O -2.97 1.80 16.36; Hf -1.83 3.66 -16.26; Hf 2.41 -3.70 -16.27; Hf -2.71 -3.70 -16.27; O -4.02 -1.71 16.34; O -5.35 2.74 16.02; O 1.27 -5.55 16.36; O -3.15 5.65 16.34; Hf -1.41 7.05 16.38"}, "notes_on_the_results": {"doubts": ["The cell's two grains differ in potential. The zero is in the one at smaller z, and against the other every segregation energy would change by about +0.5 eV."]}, "run_times": ["relaxations with the learned potential PET-MAD, which propose the guest's sites, 2 runs (240 to 324 atoms): 379 to 1,935 s each on 16 vCPUs (AMD EPYC, Intel Xeon).", "r²SCAN relaxation, 8 runs (240 to 324 atoms): 183 to 711 s each on 16 vCPUs (AMD EPYC, Intel Xeon, Intel Xeon 6975P-C).", "drawing starts for a learned potential, 2 runs (240 to 324 atoms): 3 to 17 s each on 4 vCPUs (AMD EPYC, Intel Xeon).", "relaxations with a learned potential, and not DFT, 2 runs (240 to 324 atoms): 3 to 26 s each on one shared H100.", "r²SCAN single point, with a search for lower electronic states, in the DFT code (240 atoms): 31 s on one H200.", "r²SCAN single point, with a search for lower electronic states, in the DFT code, 9 runs (240 to 324 atoms): 26 to 62 s each on one H100.", "r²SCAN relaxation, 4 runs (324 atoms): 237 to 498 s each on 32 vCPUs (AMD EPYC, Intel Xeon 6975P-C).", "r²SCAN single point, with a search for lower electronic states, in the DFT code, 6 runs (324 atoms): 1,086 to 1,786 s each on 32 vCPUs (AMD EPYC, AMD EPYC 9755).", "r²SCAN band edges of the perfect crystal (12 atoms): 5 s on 16 vCPUs (AMD EPYC).", "HSE06 stresses of the perfect crystal, for its lattice, in the DFT code (12 atoms): 42 s on 16 vCPUs (AMD EPYC).", "HSE06 single point, with a search for lower electronic states, in the DFT code, 3 runs (324 atoms): 151 to 160 s each on one H100.", "HSE06 band edges of the perfect crystal (12 atoms): 14 s on 16 vCPUs (AMD EPYC).", "r²SCAN electronic permittivity of the perfect crystal (12 atoms): 29 s on 16 vCPUs (AMD EPYC).", "DD-PBE0 stresses of the perfect crystal, for its lattice, in the DFT code (12 atoms): 34 s on 16 vCPUs (AMD EPYC).", "DD-PBE0 single point, with a search for lower electronic states, in the DFT code, 3 runs (324 atoms): 181 to 193 s each on one H100.", "DD-PBE0 band edges of the perfect crystal (12 atoms): 16 s on 16 vCPUs (AMD EPYC).", "PBEsol stresses of the perfect crystal, for its lattice, in the DFT code (12 atoms): 10 s on 16 vCPUs (AMD EPYC).", "PBEsol single point, with a search for lower electronic states, in the DFT code (324 atoms): 28 s on one H100.", "PBEsol single point, with a search for lower electronic states, in the DFT code, 2 runs (324 atoms): 469 to 905 s each on 32 vCPUs (AMD EPYC).", "PBEsol band edges of the perfect crystal (12 atoms): 4 s on 16 vCPUs (AMD EPYC).", "r²SCAN relaxation, 23 runs (324 atoms): 18 to 45 s each on one H100."]}